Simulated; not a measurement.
{"film": "amorphous In–La oxide (In:La = 5:1)", "defect": "one H in an oxygen vacancy", "series": "Single H atoms in oxygen vacancies in amorphous In–La oxide (In:La = 5:1), from site to site", "method": "Plane-wave PAW DFT in our DFT code, at the one k-point (¼, ¼, ¼) and at the film's own fixed lattice. r²SCAN found the structures, with the middle of a smooth cutoff at 330 eV in the searches and then at 540 eV. HSE06, DD-PBE0 and HISS are single points at those structures, at 510 eV. DD-PBE0 has 1/ε∞ = 0.245 of exact exchange, by the film's calculated ε∞, and HISS is a double range-separated hybrid. An even number of electrons was relaxed without spin, and then tested for a lower magnetic state in r²SCAN, but in the hybrids only at saddles with a narrow gap. \"HSE06, relaxed\" is no single point, but has each structure converged again in HSE06. At each charge DFT relaxed starting structures about the site, and for a full shell that stayed there a learned potential proposed more. The lowest form at the site was taken, which needn't be the lowest in the cell. Where hops were searched, it then settled, step by step, into any lower minimum that it reaches with its electrons kept, either over less than 0.2 eV or, if that minimum is no hop away, by a way no higher than its lowest hop. Values are for the settled form unless they say otherwise. Only forms with the H on metal were searched, and a hydroxyl beside trapped electrons may lie lower, as one did by 1.1 eV in r²SCAN in a cell of amorphous SnO₂. Further electrons count as the defect's if a metal within 4.2 Å of the H has a good share of them, so their trap may be a new bond beside it. Some starts at −1 moved metals, an O or the H by 1 to 3 Å to make room for one, and how fast such a form arises is unknown. The learned potential followed up only the first round of those starts, and only where that gave a new or lower form. A hop moves an O or H by over 1.5 Å to another site, or changes what an H is bonded to. It keeps any trapped electrons at every minimum and saddle on its way, and in r²SCAN has a barrier back of at least 0.15 eV. Its barrier is r²SCAN's highest saddle over the start, with no zero-point energy or correction for images. Where it has several, those within 0.1 eV of that one were tested too, and some lower ones, as where its prefactor is large. Its rate adds the waiting time over any of them that lengthens the wait by a quarter or more in some method. An untested one may still be the slowest. A rate is along that one way, and counts no time in any minimum but the start. A hop's end may fall further. A single hop may be undone, so these aren't the activation energies of diffusion. Climbing-image nudged elastic bands (NEBs) ran towards the likeliest neighbouring minima. A saddle was sought at each hump, and any that converged was relaxed down both sides, until saddles, or NEBs with no hump, joined the two ends, or a few rounds had run. The lowest hops found are given, with each sort of end in turn. Rates are from harmonic transition-state theory with quantum modes and no thermal expansion, times Skodje and Truhlar's tunnelling factor for a parabolic barrier. A prefactor is one saddle's rate divided by exp(−barrier/kT), so it includes the zero-point energy, which the barrier leaves out. Every method's rate has r²SCAN's prefactor, in which any other mode within 15 cm⁻¹ of zero counts as 15. The modes are the whole cell's, at the lower cutoff. Structures and charges are r²SCAN's. A metal counts as bonded to O and to H within 2.65 and 2.45 Å for In and 3.2 and 2.9 Å for La. A bond to O is broken or made if it passes that by 0.15 Å on both sides. Coordinates are in Å from the O, the vacant site, the H or the middle of two H.", "film's_making": "The film is modelled by 6 cubic and periodic cells of 150 atoms, with no surface and no hydrogen of their own. They're fully oxidised (In at +3, La at +3), so no cation dopes them, and they have no carriers. A learned potential cooled each from a melt, at 30 K/ps from 1,900 to 700 K, at no pressure. Its cations began mixed at random, and cells so small can't show whether they would separate. r²SCAN relaxed the cells to zero pressure, though a cube keeps a shear stress, mostly of 1 to 2 GPa, and aged them: it put a vacancy (neutral, and +2) or a proton at each O, or a hydride beside each metal atom, relaxed, undid that and relaxed again, and kept forms that were over 0.04 eV lower with no O–O or metal–metal bond. A wider search can still find lower ones. A sputtered or ALD film isn't made so, and its structure may differ.", "known_errors": "A random sample of defects was repeated, across some tens of amorphous oxides of In or Sn with various other cations. At the same structures, 55 r²SCAN barriers differed in VASP by 0.04 eV (root mean square; 5% of their mean). Against the RPA at the same structures, 227 barriers differed by 14% of their mean in r²SCAN, 8% in HSE06, 7% in DD-PBE0 and 18% in HISS (root mean squares). On average r²SCAN's were 7% lower, and HISS's 7% higher. The following tests are of the same methods in amorphous In–Ga–Zn oxides, and not in this film. At 34 sites r²SCAN's search was repeated with twice the effort and another seed. Of their 50 lowest barriers, 37 stayed within 0.05 eV. The rest moved by a median of 24%, and three several-fold, mostly as the defect began in another form. At the full cutoff and with opposite finite differences, 12 hops' r²SCAN prefactors moved by 0.08 of a decade (root mean square; 20%), but the harmonic approximation itself wasn't tested. Converged again in cells eight times as large, in r²SCAN at the lower cutoff, 61 barriers moved by 0.10 eV (root mean square; 12% of their mean), and most where the defect rearranges the film widely. Nine more had saddles whose filled level lay over r²SCAN's conduction edge or within 0.3 eV of it, and at least four of those ionised. Even with their electrons kept at the defect, the nine fell by 25% on average (17% in HSE06 at those structures), and two by over 75%.", "lab_check": "Nothing that this method gives for defects in this film has been checked against measurements. Against six measured amorphous oxides with Sn or Mg, HSE06's gaps were on average 31% too narrow, and HISS's and DD-PBE0's 12 and 15% off (root mean squares). What follows is of the same method in oxides of In, Ga and Zn alone. We found no measured barrier or rate that is known to be this defect's, so these values are unchecked. Models of films' anneals and transistors' drift that were built on like calculations have missed their tests against measurements.", "cell": {"atoms": "In50 La10 O90", "side_Å": 12.75, "film's_density_g/cm³": 6.82}, "site": "cell 3, site 96 (In4), an O that was chosen at random, apart from its cell's others", "charges": [{"charge": "+1", "start": {"vacant_O_site_in_the_perfect_film": {"its_metals_(and_how_many_O_each_has)": "In at 2.13 Å (5 O), In at 2.20 Å (6 O), In at 2.21 Å (6 O), In at 2.26 Å (7 O)", "Bader_charge_e": -1.32, "electron's_potential_energy_over_the_mean_at_O_eV": 0.04}, "hydrogen_is": "H on metal", "hydrogen": [{"nearest_O_Å": 2.639, "its_metals": "In at 1.97 Å (4 O), In at 2.12 Å (5 O)", "Bader_charge_e": -0.53}]}, "search": "36 relaxations at neighbouring places, 18 NEBs and 26 saddles", "ionising": "It can give electrons to the conduction band, as it becomes a hydroxyl. In r²SCAN the lowest such way found has its top 1.37 eV over the start. That is only an upper bound, and has no rate, since the band lies well over its true edge at this k-point. That way is lower than any hop that was found at this charge, so in r²SCAN it would probably ionise first.", "hops": [{"hop": "from H on metal to a hydroxyl", "saddles_on_the_way": 1, "H_moves_Å": [2.28], "film's_change": {"furthest_move": "In by 0.76 Å", "move_over_0.5_Å": "2 In", "bonds_broken": "2 In–O and 1 La–O"}, "saddle": {"its_unstable_mode_moves_most": "H", "hydrogen": [{"nearest_O_Å": 1.347, "next_O_Å": 2.48, "between_those_O_Å": 2.8, "nearest_O's_metals": "In at 2.14 Å (4 O), In at 2.39 Å (6 O), In at 2.45 Å (5 O), La at 2.60 Å (7 O)", "its_metals": "In at 1.99 Å (4 O), In at 2.25 Å (4 O)", "Bader_charge_e": -0.06}], "atoms_within_3.5_Å_of_the_moving_H_xyz": "H 0.00 0.00 0.00; O 0.74 -1.11 -0.21; In 0.40 1.83 0.68; In -0.98 -1.85 0.83; O 1.91 1.36 -0.81; In 0.99 0.22 -2.27; In -2.40 0.58 -1.01; O -1.03 -0.02 -2.62; O 1.72 0.97 2.15; In 2.25 -1.09 1.63; O -2.37 -1.68 -0.74; O -2.07 -1.13 2.47; O -3.31 0.75 0.82; O 0.60 -1.69 3.00", "imaginary_wavenumber_cm⁻¹": 1395}, "end": {"hydrogen_is": "a hydroxyl", "hydrogen": [{"nearest_O_Å": 0.996, "next_O_Å": 1.59, "between_those_O_Å": 2.57, "nearest_O's_metals": "In at 2.15 Å (5 O), In at 2.29 Å (6 O), La at 2.48 Å (7 O)", "Bader_charge_e": 0.61}], "trapped_electrons": {"of_the_highest_filled_level": "In with 4 O has 22% (and gains 0.74 e), In with 5 O has 8% (and gains 0.24 e), In with 5 O has 6% (and gains 0.16 e)", "closest_of_those_metals": "In–In at 3.23 Å, against 3.92 in the perfect film"}}, "end_over_the_start_eV": {"r²SCAN": 0.71, "HSE06": 0.59, "DD-PBE0": 0.6, "HISS": 0.83, "HSE06, relaxed": 0.57}, "barrier_eV": {"r²SCAN": 1.44, "HSE06": 1.47, "DD-PBE0": 1.48, "HISS": 1.73, "HSE06, relaxed": 1.46}, "barrier's_range_across_methods": {"eV": 0.29, "percent_of_their_mean": 19}, "repeats": [{"method": "r²SCAN in VASP 6.6.1, with its usual PAW potentials (In_d, La, O and H), at 600 eV and at the same k-point and structures. Where a filled level lies within 0.5 eV of the conduction edge, the lower of a singlet and a triplet is taken. A charged cell's PBEsol start warns of BRMIX, as it begins from neutral atoms.", "barrier_eV": 1.44}], "zero-point_change_eV": -0.06, "rates": {"100 °C": {"prefactor_THz": 600.0, "log10_of_the_rate_per_second": {"r²SCAN": -4.7, "HSE06": -5.1, "DD-PBE0": -5.2, "HISS": -8.6, "HSE06, relaxed": -5.0}, "range_in_decades": 3.9, "H's_rate_over_D's": 4.2}, "250 °C": {"prefactor_THz": 170.0, "log10_of_the_rate_per_second": {"r²SCAN": 0.4, "HSE06": 0.1, "DD-PBE0": 0.0, "HISS": -2.4, "HSE06, relaxed": 0.1}, "range_in_decades": 2.8, "H's_rate_over_D's": 2.1}, "400 °C": {"prefactor_THz": 120.0, "log10_of_the_rate_per_second": {"r²SCAN": 3.3, "HSE06": 3.1, "DD-PBE0": 3.0, "HISS": 1.1, "HSE06, relaxed": 3.1}, "range_in_decades": 2.2, "H's_rate_over_D's": 1.7}}}, {"hop": "from H on metal to a hydroxyl", "saddles_on_the_way": 1, "H_moves_Å": [2.97], "film's_change": {"furthest_move": "In by 0.51 Å", "move_over_0.5_Å": "1 In"}, "saddle": {"its_unstable_mode_moves_most": "H", "hydrogen": [{"nearest_O_Å": 1.446, "next_O_Å": 2.4, "between_those_O_Å": 3.05, "nearest_O's_metals": "In at 2.21 Å (5 O), In at 2.24 Å (6 O), La at 2.67 Å (7 O), La at 2.73 Å (8 O)", "its_metals": "In at 2.04 Å (4 O), In at 2.09 Å (5 O), La at 2.73 Å (7 O)", "Bader_charge_e": -0.08}], "atoms_within_3.5_Å_of_the_moving_H_xyz": "H 0.00 0.00 0.00; O -0.98 0.57 -0.90; In 1.42 -0.10 1.46; In -1.45 -1.48 -0.21; O 1.43 1.88 0.42; O 0.00 -2.01 -1.79; La -0.95 2.27 1.16; In -0.24 -0.07 -2.91; In 2.00 -1.79 -1.28; O 2.98 -0.54 0.07; O 0.26 0.99 2.87; O -2.26 -1.19 1.65; O 1.87 0.06 -2.54; In 2.89 1.35 -1.16", "imaginary_wavenumber_cm⁻¹": 1335}, "end": {"hydrogen_is": "a hydroxyl", "hydrogen": [{"nearest_O_Å": 0.99, "next_O_Å": 1.82, "between_those_O_Å": 2.77, "nearest_O's_metals": "In at 2.29 Å (6 O), In at 2.32 Å (5 O), La at 2.73 Å (8 O), La at 2.87 Å (7 O)", "Bader_charge_e": 0.59}], "trapped_electrons": {"of_the_highest_filled_level": "In with 4 O has 21% (and gains 0.70 e), In with 5 O has 12% (and gains 0.35 e)", "closest_of_those_metals": "In–In at 3.19 Å, against 3.92 in the perfect film"}}, "end_over_the_start_eV": {"r²SCAN": 0.01, "HSE06": -0.05, "DD-PBE0": -0.04, "HISS": 0.19, "HSE06, relaxed": -0.05}, "barrier_eV": {"r²SCAN": 1.56, "HSE06": 1.63, "DD-PBE0": 1.63, "HISS": 1.9, "HSE06, relaxed": 1.62}, "barrier's_range_across_methods": {"eV": 0.34, "percent_of_their_mean": 21}, "zero-point_change_eV": -0.05, "rates": {"100 °C": {"prefactor_THz": 190.0, "log10_of_the_rate_per_second": {"r²SCAN": -6.7, "HSE06": -7.7, "DD-PBE0": -7.8, "HISS": -11.4, "HSE06, relaxed": -7.7}, "range_in_decades": 4.6, "H's_rate_over_D's": 3.6}, "250 °C": {"prefactor_THz": 67.0, "log10_of_the_rate_per_second": {"r²SCAN": -1.2, "HSE06": -1.8, "DD-PBE0": -1.9, "HISS": -4.5, "HSE06, relaxed": -1.8}, "range_in_decades": 3.3, "H's_rate_over_D's": 2.0}, "400 °C": {"prefactor_THz": 47.0, "log10_of_the_rate_per_second": {"r²SCAN": 2.0, "HSE06": 1.5, "DD-PBE0": 1.4, "HISS": -0.6, "HSE06, relaxed": 1.5}, "range_in_decades": 2.6, "H's_rate_over_D's": 1.7}}}, {"hop": "H moves among the metals", "saddles_on_the_way": 1, "H_moves_Å": [4.03], "film's_change": {"furthest_move": "O by 0.60 Å", "move_over_0.5_Å": "1 O"}, "saddle": {"its_unstable_mode_moves_most": "H", "hydrogen": [{"nearest_O_Å": 2.113, "its_metals": "In at 1.82 Å (5 O), La at 2.16 Å (7 O), La at 2.89 Å (8 O)", "Bader_charge_e": -0.46}], "atoms_within_3.5_Å_of_the_moving_H_xyz": "H 0.00 0.00 0.00; In 0.24 -1.47 -1.04; O -0.54 -1.84 0.89; La 0.81 1.99 0.24; O 0.67 0.48 -2.15; O -0.61 0.91 2.10; In 0.61 -0.90 2.47; O 1.99 0.53 1.93; O -2.68 -0.26 -0.88; La -2.57 -0.13 1.30; La -1.67 0.96 -2.60; O -1.11 -1.82 -2.55", "imaginary_wavenumber_cm⁻¹": 530}, "end": {"hydrogen_is": "H on metal", "hydrogen": [{"nearest_O_Å": 2.462, "its_metals": "La at 2.19 Å (7 O), La at 2.24 Å (7 O), La at 2.24 Å (7 O)", "Bader_charge_e": -0.57}]}, "end_over_the_start_eV": {"r²SCAN": 1.33, "HSE06": 1.28, "DD-PBE0": 1.29, "HISS": 1.25, "HSE06, relaxed": 1.28}, "barrier_eV": {"r²SCAN": 2.44, "HSE06": 2.41, "DD-PBE0": 2.42, "HISS": 2.48, "HSE06, relaxed": 2.4}, "barrier's_range_across_methods": {"eV": 0.08, "percent_of_their_mean": 3}, "zero-point_change_eV": 0.03, "rates": {"100 °C": {"prefactor_THz": 3.8, "log10_of_the_rate_per_second": {"r²SCAN": -20.3, "HSE06": -20.0, "DD-PBE0": -20.1, "HISS": -21.0, "HSE06, relaxed": -19.8}, "range_in_decades": 1.1, "H's_rate_over_D's": 1.1}, "250 °C": {"prefactor_THz": 5.1, "log10_of_the_rate_per_second": {"r²SCAN": -10.8, "HSE06": -10.5, "DD-PBE0": -10.6, "HISS": -11.2, "HSE06, relaxed": -10.4}, "range_in_decades": 0.8, "H's_rate_over_D's": 1.2}, "400 °C": {"prefactor_THz": 5.9, "log10_of_the_rate_per_second": {"r²SCAN": -5.5, "HSE06": -5.3, "DD-PBE0": -5.3, "HISS": -5.8, "HSE06, relaxed": -5.2}, "range_in_decades": 0.6, "H's_rate_over_D's": 1.2}}}]}], "note_on_the_runs": "A run of rough relaxations has up to four, with the time of all and the steps of the longest.", "run_times": ["rough r²SCAN relaxations of a search, in our DFT code, 9 runs (150 atoms): 536 to 1,536 s each on 4 vCPUs (AMD EPYC, Intel Xeon).", "rough r²SCAN bands, with their saddles and descents, in our DFT code, 18 runs (150 atoms): 805 to 5,026 s each on 4 vCPUs (AMD EPYC, AMD EPYC 9755, Intel Xeon).", "r²SCAN saddle search and single point, in our DFT code, 4 runs (150 atoms): 288 to 344 s each on 8 vCPUs (Intel Xeon).", "single points in HSE06, DD-PBE0, HISS, with the search for lower states, in our DFT code, 2 runs (150 atoms): 1,144 to 1,209 s each on 32 vCPUs (AMD EPYC).", "HSE06 saddle search and single point, in our DFT code, 3 runs (150 atoms): 800 to 1,132 s each on 16 vCPUs (AMD EPYC, Intel Xeon 6975P-C).", "r²SCAN relaxation and single point, in our DFT code, 3 runs (150 atoms): 302 to 522 s each on 8 vCPUs (Intel Xeon).", "single points in HSE06, DD-PBE0, HISS, with the search for lower states, in our DFT code, 4 runs (150 atoms): 793 to 1,737 s each on 16 vCPUs (AMD EPYC, Intel Xeon).", "HSE06 relaxation and single point, in our DFT code, 3 runs (150 atoms): 424 to 1,195 s each on 16 vCPUs (Intel Xeon).", "the whole cell's rough r²SCAN force constants, by finite differences, in our DFT code, 4 runs (150 atoms): 165 to 201 s each on one H100."]}